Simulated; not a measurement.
{"formula": "Ta5AlSi2", "space_group": "I4/mcm", "property": "plasma frequency and Fermi velocity", "method": {"name": "r²SCAN", "program": "The DFT code and BoltzTraP2 26.3.1", "known_error": "In our tests on 28 metals, its plasma frequencies missed the measured ones by 13% in the median and were mostly too high, most of all in the magnets Fe and FeSn, at 1.7 and 2.6 times the measured."}, "notes": ["BoltzTraP2 interpolated the bands from 1352 irreducible k-points. The sums over the Fermi surface are at 300 K, without spin–orbit coupling. The plasma frequency is Drude's, unscreened. All electrons are taken to have one mean free path λ, which isn't calculated. Correlations that make electrons heavier are left out."], "structure": {"cell": {"a": 6.598, "c": 11.906}, "sites": [["Ta", "4c", 0, 0, 0], ["Ta", "16l", 0.1647, 0.6647, 0.1482], ["Al", "4a", 0, 0, 0.25], ["Si", "8h", 0.3708, 0.8708, 0]], "relaxed_in": "r²SCAN", "starting_structure": "a guess, made by putting other elements into another crystal's structure, and relaxing or resizing it with learned potentials"}, "values": {"plasma_frequency_eV": 2.65, "rms_fermi_velocity_1e5_m_per_s": 4.65, "resistivity_times_mean_free_path_1e-16_ohm_m2": 34.0, "lowest_plasma_frequency_eV": 2.45, "highest_plasma_frequency_eV": 3.02, "resistivity_times_mean_free_path_along_best_axis_1e-16_ohm_m2": 27.3, "resistivity_times_mean_free_path_along_worst_axis_1e-16_ohm_m2": 38.9}, "ground_state": {"method": "r²SCAN", "program": "dft", "energy_above_hull_meV_per_atom": 0, "magnetic_order": "none"}, "notes_on_the_results": {"notes": ["The plasma frequency is 2.45 eV in the ab plane and 3.02 along c, with a root mean square of 2.65. On their own k-mesh, these sums have 0.20 states per eV and atom at the Fermi level.", "The resistivity times λ is 38.9 × 10⁻¹⁶ Ω m² in the ab plane and 27.3 along c, with a harmonic mean of 34.0.", "The remaining notes are on the crystal's structure and ground state.", "Spin–orbit coupling takes the ground state's density of states at the Fermi level from 0.20 to 0.15 per eV per atom."]}, "run_times": {"this_property": ["r²SCAN single point with band energies, 10 runs (16 atoms, 200 k-points): from 7 s (bands at 38 k-points) to 29 s (bands at 320 k-points) on 16 vCPUs (AMD EPYC), summing to 3.7 min.", "BoltzTraP2, band interpolation and Boltzmann transport, 5 runs (16 atoms, 8 bands): from 3 s (38 irreducible k-points) to 23 s (1,352 irreducible k-points) on 4 vCPUs (AMD EPYC), summing to 48 s.", "Together these used 62 vCPU-minutes."]}}